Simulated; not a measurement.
{"formula": "KHg2O2I", "space_group": "P6_222", "property": "effective masses", "method": {"name": "r²SCAN+rVV10 without spin–orbit coupling or phonons, as the bare bands' conductivity masses, averaged over each edge's carriers at 300 K", "program": "The DFT code and BoltzTraP2 26.3.1", "known_error": "In our tests against HSE06 with spin–orbit coupling, r²SCAN's mean masses were 8% off for the electrons of 12 semiconductors and 13% off for the holes of nine, which were mostly too light."}, "notes": ["A carrier's mass is the harmonic mean over directions.", "The distance to the next band is the least at one k-point, among the states within 0.1 eV of the edge.", "Spin–orbit coupling on its heavy atoms can change the masses markedly.", "Values are capped at 50 mₑ. A heavier mass is only rough, and the interpolation's noise can make it far too light.", "The remaining notes are on the crystal's structure and ground state.", "The gap in r²SCAN+rVV10 is typically 20 to 30% too narrow, by our tests.", "With spin–orbit coupling a gap in r²SCAN+rVV10 is usually too narrow, so it needn't be nearer the real one than the gap without."], "structure": {"cell": {"a": 6.869, "c": 10.719}, "sites": [["K", "3a", 0, 0, 0], ["Hg", "6f", 0.5, 0, 0.1681], ["O", "6j", 0.1624, 0.3248, 0.5], ["I", "3d", 0.5, 0, 0.5]], "relaxed_in": "r²SCAN+rVV10", "starting_structure": "a guess, made by putting other elements into another crystal's structure, and relaxing or resizing it with learned potentials"}, "values": {"electron_mass_mₑ": 0.54, "electron_masses_by_direction_mₑ": {"in the ab plane": 0.44, "along c": 0.96}, "electron_density_of_states_mass_mₑ": 0.56, "effective_density_of_conduction_states_at_300_K_per_cm3": 1.1e+19, "conduction_bottom_at": "Γ", "distance_to_the_next_conduction_band_eV": 0.55, "hole_mass_mₑ": 1.5, "hole_masses_by_direction_mₑ": {"in the ab plane": 0.98, "along c": "over 50"}, "hole_density_of_states_mass_mₑ": 6.1, "effective_density_of_valence_states_at_300_K_per_cm3": 3.8e+20, "valence_top_at": "M", "distance_to_the_next_valence_band_eV": 0.03}, "ground_state": {"method": "r²SCAN+rVV10", "program": "dft", "energy_above_hull_meV_per_atom": 0, "magnetic_order": "none"}, "notes_on_the_results": {"notes": ["Holes, whose edge lies at M: 0.98 mₑ in the ab plane and 140 along c, with a harmonic mean of 1.47. Their density-of-states mass, with all bands and valleys, is 6.12 mₑ. At the edge's own wavevector, the next band lies 0.14 eV lower. Among the states within 0.1 eV of the edge, that vertical distance falls to about 0.03 eV."]}, "run_times": {"this_property": ["r²SCAN+rVV10 single point with band energies, 5 runs (18 atoms, 48 k-points): from 14 s (bands at 21 k-points) to 1.7 min (bands at 320 k-points) on 16 vCPUs (Intel Xeon), summing to 5.0 min.", "r²SCAN+rVV10 single point with band energies, 2 runs (18 atoms, 48 k-points): 24 s (bands at 1 k-point) and 37 s (bands at 10 k-points) on 4 vCPUs (Intel Xeon).", "BoltzTraP2, band interpolation and Boltzmann transport (18 atoms, 7 bands, 340 irreducible k-points): 11 s on 4 vCPUs (Intel Xeon).", "Together these used 85 vCPU-minutes."]}}